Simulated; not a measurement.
{"material": "P2₁3 PtAl(110) on Pnma SrZrO₃(001)", "family": "metals on semiconductors and insulators", "design": {"substrate": "SrZrO3", "film": "PtAl", "fit": 1}, "method": "One abrupt interface between two stoichiometric slabs in vacuum, at 0 K, with the film strained to the substrate. Indices are on the axes of each space group's standard setting. Each crystal was relaxed beforehand in r²SCAN+rVV10 in VASP. The learned potential PET-MAD ranked its faces and endings, and with D3 chose the arrangement, and but for magnetic metals and some other magnets set the film's thinning and inner displacements and each slab's far face, which DFT holds as they are. r²SCAN+rVV10 in our DFT code (PAW, 480 eV, dipole correction) relaxed up to 6 Å on each side of the interface, and the same atoms of each slab alone, for up to three pairs of endings. The values are those of the pair with the highest work of separation less the cost of its two cuts, which is the potential's less what the bare slabs gain in DFT. Band edges are those of the unstrained bulk crystals in HSE06, plus any spin–orbit shift from r²SCAN in VASP, lined up by the atoms' potentials in each slab's middle, and followed to the interface along any field there.", "check_against_measurements": {"summary": "The barriers were compared with published measurements on 249 pairs, whatever face was measured and with a pair's two barriers related by its measured gap, and were 0.45 eV off for electrons and 0.53 for holes (root mean square), with the largest misses on wide gaps. Their differences between two substrates under one metal beat predicting none, though for electrons only narrowly without the gaps of over 5 eV, but those between two metals on one substrate didn't: they were 0.44 eV off against 0.38, though 70% of those measured at 0.2 eV or more had the right sign. The works were compared with those of 62 pairs, mostly from liquid drops on ceramics or glass and then raised by 28% (the median by which the solid metals' calculated surface energies exceed their liquids' measured surface tensions), and were 0.76 J/m² too high on average, most of all on nitrides, SiC and diamond, and their differences were worse than predicting none (1.04 against 0.54 J/m²). The dipole is unchecked. Where two metals' barriers were calculated to differ by 0.65 eV or more, the measured difference was typically a third of that, so a ranking of metals is the calculation's, and may not hold in real contacts. The 25 electron barriers that were calculated at 0.6 eV or less, with 1.5 eV or more for holes, were 0.5 eV too low on average. About a fifth of the library was added after this comparison: most of its magnets, ordered alloys and semimetals, every crystal of over 24 atoms, and those with Pr, Nd or a noble gas. Eleven electron barriers with those metals, seven of them Cr's, were then 0.77 eV off, or 0.43 without Cr on BN, which was 2.2 eV too low. Three more were stopped unfinished.", "properties": {"electron barrier": {"bar": "missed, with an error in a change of substrate of 0.63 eV, against a bar of 0.40 and 1.31 for predicting no change", "least_change_taken_as_resolved": "0.65 eV"}, "hole barrier": {"bar": "missed, with an error in a change of substrate of 0.80 eV, against a bar of 0.40 and 1.71 for predicting no change", "least_change_taken_as_resolved": "0.8 eV"}}, "failed": {"a barrier's change between two metals on one substrate": "an error of 0.44 eV, against a bar of 0.40 and 0.38 for predicting no change", "work of separation": "an error in a change of 1.04 J/m², against a bar of 0.45 and 0.54 for predicting no change"}}, "known_limit": "Against measurements of liquid metals on crystals with a gap, this method's works of separation did worse than predicting no change. They are those of ideal, clean faces, and can be many times the measured ones, above all on diamond, SiC and nitrides.", "warnings": ["Nothing tests how far the two crystals would react in time, or whether this interface could be grown. Other faces, endings or oxygen contents can give very different values."], "caution": "Some of these results are doubtful; see the notes after them.", "substrate": {"formula": "SrZrO3", "space_group": "Pnma", "lattice_lengths_A": [5.826, 8.203, 5.782], "face": "(001)", "cells_in_the_ending": 1, "outer_planes_before_relaxing": "O, O at 0.4 Å, O at 1.2 Å, Sr₂Zr₂ at 1.7 Å (the cut goes through a plane of O₂, and leaves it partly filled, with O)", "on_the_relaxed_bare_face": "each element's outermost atom lies at a depth of 0.0 Å for O, 0.9 Å for Sr and 1.0 Å for Zr", "hse06_gap_eV": 5.3, "r2scan_rvv10_gap_without_spin_orbit_coupling_eV": 4.28, "spin_orbit_coupling_included": true, "bare_ionisation_energy_eV": 7.31, "bare_electron_affinity_eV": 2.01}, "film": {"formula": "PtAl", "space_group": "P2_13", "lattice_lengths_A": [4.869, 4.869, 4.869], "face": "(110)", "cells_in_the_ending": 1, "outer_planes_before_relaxing": "Al, PtAl at 0.6 Å, Pt at 1.3 Å, Pt at 1.7 Å", "on_the_relaxed_bare_face": "each element's outermost atom lies at a depth of 0.0 Å for Al and 0.6 Å for Pt", "note": "The lattice lengths are the unstrained crystal's, and the bare levels the strained film's.", "bare_work_function_eV": 4.68}, "fit": "3 cells of PtAl(110) on 2 of SrZrO₃(001), with [1-11] along [010], in 95.6 Å² and 236 atoms; the film is strained by −2.3% and −2.7% in the plane and +2.7% along its normal", "values": {"electron_barrier_eV": 0.92, "hole_barrier_eV": 4.39, "work_of_separation_J_per_m2": 1.97, "shortest_distance_across_A": 1.74, "interface_dipole_eV": 1.76}, "standard_errors": {}, "definitions": {"electron_barrier_eV": "The substrate's conduction edge less the Fermi level.", "hole_barrier_eV": "The Fermi level less the substrate's valence edge.", "work_of_separation_J_per_m2": "The energy to part the interface into two relaxed slabs, with the film still strained.", "shortest_distance_across_A": "The shortest distance between an atom of the substrate and one of the film.", "interface_dipole_eV": "How far joining raises the film's levels against the substrate's, from where a common vacuum level puts them."}, "search": ["the learned potential PET-MAD, with D3's dispersion, relaxed 126 placings of 6 pairs of endings, and has a work of separation of 2.12 J/m² for this one", "SrZrO₃ ends, before relaxing and in one cell of its face, in O, O at 0.4 Å, O at 1.2 Å, Sr₂Zr₂ at 1.7 Å (the cut goes through a plane of O₂, and leaves it partly filled, with O)", "PtAl ends, before relaxing and in one cell of its face, in Al, PtAl at 0.6 Å, Pt at 1.3 Å, Pt at 1.7 Å", "PtAl is chiral, and the search may have laid it in either hand"], "other_endings": ["in the same DFT with SrZrO₃ ending in O₂, O at 0.8 Å, Sr₂Zr₂ at 1.2 Å, O at 1.6 Å, which ranks 0.26 J/m² behind: electron barrier 0.88 eV, hole barrier 4.42 eV, dipole +2.08 eV and work of separation 1.57 J/m², with a bare ionisation energy of 7.03 eV for SrZrO₃ and Al–O nearest across (its joined cell's furthest atom, of O, moved 0.50 Å)", "in the same DFT with PtAl ending in Pt, PtAl at 0.7 Å, Al at 1.3 Å, Al at 1.7 Å, which ranks 0.32 J/m² behind: electron barrier 1.59 eV, hole barrier 3.71 eV, dipole +1.32 eV and work of separation 1.79 J/m², with a bare work function of 4.92 eV for PtAl and Al–O nearest across (its joined cell's furthest atom, of O, moved 0.90 Å)"], "bonding": "shortest distance across 1.74 Å (Al–O, the film's atom first); contacts within 1.17 times their covalent radii and 0.7 Å of both atoms' shortest: Al–O 6.3 per nm² at 1.74–1.95 Å, Pt–Zr 2.1 per nm² at 2.91–2.96 Å, Pt–Sr 4.2 per nm² at 3.17–3.86 Å", "structure": {"cell_A": [[0.0, 8.203, 0.0], [-11.652, 0.0, 0.0], [0.0, 0.0, 48.0]], "symbols": "O O O Sr Zr Zr Sr O O O O O O Sr Zr Zr Sr O O O O O O Sr Zr Zr Sr O O O O O O Sr Zr Zr Sr O O O O O O Sr Zr Zr Sr O O O O O O Sr Zr Zr Sr O O O O O O Sr Zr Zr Sr O O O O O O Sr Zr Zr Sr O O O O O O Sr Zr Zr Sr O O O O O O Sr Zr Zr Sr O O O O O O Sr Zr Zr Sr O O O O O O Sr Zr Zr Sr O O O O O O Sr Zr Zr Sr O O O O O O Sr Zr Zr Sr O O O Al Pt Al Pt Pt Pt Al Al Al Pt Al Pt Pt Pt Al Al Al Pt Al Pt Pt Pt Al Al Al Pt Al Pt Pt Pt Al Al Al Pt Al Pt Pt Pt Al Al Al Pt Al Pt Pt Pt Al Al Al Pt Al Pt Pt Pt Al Al Al Pt Al Pt Pt Pt Al Al Al Pt Al Pt Pt Pt Al Al Al Pt Al Pt Pt Pt Al Al Al Pt Al Pt Pt Pt Al Al Al Pt Al Pt Pt Pt Al Al", "substrate_atoms": 140, "positions_from_the_learned_potential_A": [[-1.97, 0.06, 6.96], [-3.97, 4.0, 7.09], [-5.71, 6.17, 7.64], [-2.87, 2.09, 8.01], [-6.16, 8.14, 7.99], [-5.62, 4.14, 8.08], [-3.03, 6.2, 7.92], [-0.14, 2.05, 8.2], [-1.74, 4.37, 9.16], [-1.43, 7.76, 9.55], [-4.71, 4.29, 9.82], [-4.38, 8.01, 9.43], [-2.97, 2.05, 10.52], [-0.08, 6.19, 10.92], [-2.94, 8.2, 10.92], [-2.87, 4.1, 10.9], [-5.68, 2.05, 10.91], [-2.92, 6.14, 11.34], [-1.24, 3.79, 12.15], [-1.24, 0.31, 12.15], [-4.15, 3.79, 12.58], [-4.15, 0.31, 12.58], [-5.72, 6.15, 13.39], [-2.74, 2.05, 13.78], [-5.83, 0.0, 13.81], [-5.83, 4.1, 13.81], [-3.09, 6.15, 13.85], [-0.11, 2.05, 14.23], [-1.67, 4.41, 15.04], [-1.67, 7.89, 15.04], [-4.59, 4.41, 15.48], [-4.59, 7.89, 15.48], [-3.02, 2.05, 16.28], [-0.18, 6.15, 16.67], [-2.91, 0.0, 16.7], [-2.91, 4.1, 16.7], [-5.65, 2.05, 16.74], [-2.81, 6.15, 17.12], [-1.24, 3.79, 17.93], [-1.24, 0.31, 17.93], [-4.15, 3.79, 18.37], [-4.15, 0.31, 18.37], [-5.72, 6.15, 19.17], [-2.74, 2.05, 19.56], [-5.83, 0.0, 19.59], [-5.83, 4.1, 19.59], [-3.09, 6.15, 19.63], [-0.11, 2.05, 20.01], [-1.67, 4.41, 20.82], [-1.67, 7.89, 20.82], [-4.6, 4.36, 21.3], [-4.54, 7.83, 21.16], [-2.91, 2.05, 22.04], [-0.2, 6.13, 22.38], [-2.99, 0.02, 22.48], [-2.89, 4.08, 22.49], [-5.73, 2.08, 22.46], [-2.83, 6.15, 22.84], [-1.18, 3.86, 23.71], [-1.49, 0.33, 23.98], [-4.12, 3.7, 24.2], [-4.54, 0.42, 23.78], [-5.49, 6.06, 24.91], [-2.78, 2.06, 25.43], [-5.74, 8.07, 25.42], [-5.83, 4.06, 25.34], [-2.9, 6.1, 25.27], [-0.01, 2.11, 25.91], [-1.85, 4.24, 26.35], [-3.78, 8.13, 26.12], [-7.8, 0.06, 6.96], [-9.8, 4.0, 7.09], [-11.53, 6.17, 7.64], [-8.7, 2.09, 8.01], [-0.33, 8.14, 7.99], [-11.45, 4.14, 8.08], [-8.86, 6.2, 7.92], [-5.96, 2.05, 8.2], [-7.57, 4.37, 9.16], [-7.26, 7.76, 9.55], [-10.53, 4.29, 9.82], [-10.2, 8.01, 9.43], [-8.8, 2.05, 10.52], [-5.91, 6.19, 10.92], [-8.76, 8.2, 10.92], [-8.69, 4.1, 10.9], [-11.5, 2.05, 10.91], [-8.74, 6.14, 11.34], [-7.06, 3.79, 12.15], [-7.06, 0.31, 12.15], [-9.98, 3.79, 12.58], [-9.98, 0.31, 12.58], [-11.54, 6.15, 13.39], [-8.56, 2.05, 13.78], [0.0, 0.0, 13.81], [0.0, 4.1, 13.81], [-8.92, 6.15, 13.85], [-5.93, 2.05, 14.23], [-7.5, 4.41, 15.04], [-7.5, 7.89, 15.04], [-10.41, 4.41, 15.48], [-10.41, 7.89, 15.48], [-8.85, 2.05, 16.28], [-6.0, 6.15, 16.67], [-8.74, 0.0, 16.7], [-8.74, 4.1, 16.7], [-11.47, 2.05, 16.74], [-8.63, 6.15, 17.12], [-7.06, 3.79, 17.93], [-7.06, 0.31, 17.93], [-9.98, 3.79, 18.37], [-9.98, 0.31, 18.37], [-11.54, 6.15, 19.17], [-8.56, 2.05, 19.56], [0.0, 0.0, 19.59], [0.0, 4.1, 19.59], [-8.92, 6.15, 19.63], [-5.93, 2.05, 20.01], [-7.5, 4.41, 20.82], [-7.5, 7.89, 20.82], [-10.43, 4.32, 21.31], [-10.39, 7.89, 21.24], [-8.7, 2.04, 22.09], [-5.97, 6.15, 22.43], [-8.75, 0.02, 22.46], [-8.74, 4.08, 22.5], [-11.58, 2.09, 22.49], [-8.71, 6.14, 22.76], [-6.94, 3.85, 23.66], [-7.35, 0.03, 24.05], [-9.96, 3.89, 24.24], [-10.25, 0.44, 23.93], [-0.08, 6.25, 24.9], [-8.8, 2.18, 25.81], [-11.55, 0.06, 25.34], [-11.64, 4.3, 25.47], [-8.84, 6.25, 25.17], [-6.16, 1.96, 26.01], [-7.59, 4.5, 26.16], [-9.97, 7.88, 26.5], [-4.88, 5.41, 41.04], [-10.34, 0.78, 40.48], [-8.02, 8.09, 40.52], [-5.79, 0.79, 39.87], [-6.7, 6.24, 39.57], [-8.26, 1.84, 38.68], [-4.39, 7.15, 38.86], [-9.81, 8.1, 38.09], [-6.88, 8.11, 37.72], [-8.46, 6.23, 36.99], [-6.08, 5.39, 37.05], [-3.77, 6.24, 36.35], [-8.61, 0.75, 35.92], [-6.3, 7.27, 35.28], [-6.31, 1.62, 35.25], [-7.85, 5.38, 34.59], [-4.95, 5.39, 34.17], [-10.41, 0.76, 33.48], [-8.01, 8.11, 33.52], [-5.71, 0.75, 32.84], [-6.68, 6.2, 32.4], [-8.24, 1.81, 31.81], [-4.38, 7.06, 31.71], [-9.79, 8.12, 31.05], [-6.9, 8.12, 30.66], [-8.46, 6.2, 29.93], [-6.01, 5.31, 29.91], [-3.73, 6.08, 29.24], [-8.52, 0.73, 28.95], [-6.34, 7.35, 28.16], [-6.27, 1.7, 27.9], [-7.73, 5.17, 27.77], [-0.99, 8.15, 41.04], [-6.45, 3.52, 40.48], [-4.14, 2.62, 40.52], [-1.9, 3.52, 39.87], [-2.81, 0.77, 39.57], [-4.38, 4.57, 38.68], [-0.5, 1.68, 38.86], [-5.93, 2.64, 38.09], [-3.0, 2.64, 37.72], [-4.58, 0.76, 36.99], [-2.2, 8.12, 37.05], [-11.54, 0.77, 36.35], [-4.73, 3.48, 35.92], [-2.41, 1.8, 35.28], [-2.42, 4.35, 35.25], [-3.97, 8.11, 34.59], [-1.06, 8.13, 34.17], [-6.53, 3.5, 33.48], [-4.13, 2.64, 33.52], [-1.83, 3.49, 32.84], [-2.79, 0.74, 32.42], [-4.37, 4.54, 31.76], [-0.47, 1.61, 31.72], [-5.91, 2.66, 31.03], [-3.05, 2.68, 30.71], [-4.6, 0.75, 30.04], [-2.17, 7.98, 30.03], [-11.54, 0.66, 29.34], [-4.69, 3.42, 28.73], [-2.36, 1.76, 28.51], [-2.34, 4.31, 28.08], [-3.88, 8.04, 27.85], [-8.76, 2.68, 41.04], [-2.57, 6.25, 40.48], [-0.25, 5.36, 40.52], [-9.67, 6.26, 39.87], [-10.58, 3.51, 39.57], [-0.49, 7.3, 38.68], [-8.27, 4.42, 38.86], [-2.04, 5.37, 38.09], [-10.76, 5.37, 37.72], [-0.69, 3.49, 36.99], [-9.96, 2.65, 37.05], [-7.66, 3.51, 36.35], [-0.84, 6.21, 35.92], [-10.18, 4.54, 35.28], [-10.19, 7.09, 35.25], [-0.09, 2.64, 34.59], [-8.83, 2.66, 34.17], [-2.64, 6.23, 33.48], [-0.24, 5.37, 33.52], [-9.59, 6.23, 32.82], [-10.56, 3.49, 32.41], [-0.46, 7.27, 31.8], [-8.25, 4.34, 31.7], [-2.02, 5.38, 31.04], [-10.78, 5.41, 30.61], [-0.66, 3.5, 30.02], [-9.92, 2.6, 29.93], [-7.63, 3.36, 29.33], [-0.82, 6.21, 28.86], [-10.28, 4.53, 28.07], [-10.17, 7.13, 28.13], [-0.03, 2.42, 27.73]], "relaxed_positions_A": [[-1.97, 0.06, 6.96], [-3.97, 4.0, 7.09], [-5.71, 6.17, 7.64], [-2.87, 2.09, 8.01], [-6.16, 8.14, 7.99], [-5.62, 4.14, 8.08], [-3.03, 6.2, 7.92], [-0.14, 2.05, 8.2], [-1.74, 4.37, 9.16], [-1.43, 7.76, 9.55], [-4.71, 4.29, 9.82], [-4.38, 8.01, 9.43], [-2.97, 2.05, 10.52], [-0.08, 6.19, 10.92], [-2.94, 8.2, 10.92], [-2.87, 4.1, 10.9], [-5.68, 2.05, 10.91], [-2.92, 6.14, 11.34], [-1.24, 3.79, 12.15], [-1.24, 0.31, 12.15], [-4.15, 3.79, 12.58], [-4.15, 0.31, 12.58], [-5.72, 6.15, 13.39], [-2.74, 2.05, 13.78], [-5.83, 0.0, 13.81], [-5.83, 4.1, 13.81], [-3.09, 6.15, 13.85], [-0.11, 2.05, 14.23], [-1.67, 4.41, 15.04], [-1.67, 7.89, 15.04], [-4.59, 4.41, 15.48], [-4.59, 7.89, 15.48], [-3.02, 2.05, 16.28], [-0.18, 6.15, 16.67], [-2.91, 0.0, 16.7], [-2.91, 4.1, 16.7], [-5.65, 2.05, 16.74], [-2.81, 6.15, 17.12], [-1.24, 3.79, 17.93], [-1.24, 0.31, 17.93], [-4.15, 3.79, 18.37], [-4.15, 0.31, 18.37], [-5.72, 6.15, 19.17], [-2.74, 2.05, 19.56], [-5.83, 0.0, 19.59], [-5.83, 4.1, 19.59], [-3.09, 6.15, 19.63], [-0.11, 2.05, 20.01], [-1.67, 4.41, 20.82], [-1.67, 7.89, 20.82], [-4.59, 4.37, 21.28], [-4.55, 7.83, 21.16], [-2.93, 2.06, 22.02], [-0.19, 6.13, 22.39], [-2.97, 0.02, 22.48], [-2.9, 4.08, 22.5], [-5.73, 2.07, 22.46], [-2.84, 6.16, 22.86], [-1.2, 3.84, 23.72], [-1.47, 0.35, 23.95], [-4.13, 3.72, 24.2], [-4.51, 0.44, 23.78], [-5.51, 6.06, 24.95], [-2.77, 2.06, 25.41], [-5.72, 8.08, 25.41], [-5.85, 4.04, 25.34], [-2.92, 6.06, 25.31], [-0.02, 2.09, 25.95], [-1.84, 4.21, 26.41], [-3.75, 8.13, 26.14], [-7.8, 0.06, 6.96], [-9.8, 4.0, 7.09], [-11.53, 6.17, 7.64], [-8.7, 2.09, 8.01], [-0.33, 8.14, 7.99], [-11.45, 4.14, 8.08], [-8.86, 6.2, 7.92], [-5.96, 2.05, 8.2], [-7.57, 4.37, 9.16], [-7.26, 7.76, 9.55], [-10.53, 4.29, 9.82], [-10.2, 8.01, 9.43], [-8.8, 2.05, 10.52], [-5.91, 6.19, 10.92], [-8.76, 8.2, 10.92], [-8.69, 4.1, 10.9], [-11.5, 2.05, 10.91], [-8.74, 6.14, 11.34], [-7.06, 3.79, 12.15], [-7.06, 0.31, 12.15], [-9.98, 3.79, 12.58], [-9.98, 0.31, 12.58], [-11.54, 6.15, 13.39], [-8.56, 2.05, 13.78], [0.0, 0.0, 13.81], [0.0, 4.1, 13.81], [-8.92, 6.15, 13.85], [-5.93, 2.05, 14.23], [-7.5, 4.41, 15.04], [-7.5, 7.89, 15.04], [-10.41, 4.41, 15.48], [-10.41, 7.89, 15.48], [-8.85, 2.05, 16.28], [-6.0, 6.15, 16.67], [-8.74, 0.0, 16.7], [-8.74, 4.1, 16.7], [-11.47, 2.05, 16.74], [-8.63, 6.15, 17.12], [-7.06, 3.79, 17.93], [-7.06, 0.31, 17.93], [-9.98, 3.79, 18.37], [-9.98, 0.31, 18.37], [-11.54, 6.15, 19.17], [-8.56, 2.05, 19.56], [0.0, 0.0, 19.59], [0.0, 4.1, 19.59], [-8.92, 6.15, 19.63], [-5.93, 2.05, 20.01], [-7.5, 4.41, 20.82], [-7.5, 7.89, 20.82], [-10.43, 4.32, 21.29], [-10.4, 7.89, 21.22], [-8.71, 2.05, 22.06], [-5.96, 6.15, 22.45], [-8.75, 0.02, 22.46], [-8.75, 4.08, 22.51], [-11.58, 2.1, 22.5], [-8.72, 6.14, 22.76], [-6.95, 3.84, 23.65], [-7.32, 0.02, 24.02], [-9.97, 3.88, 24.22], [-10.23, 0.44, 23.94], [-0.1, 6.24, 24.92], [-8.82, 2.18, 25.89], [-11.55, 0.06, 25.33], [-11.65, 4.29, 25.47], [-8.81, 6.27, 25.18], [-6.16, 1.95, 26.01], [-7.58, 4.5, 26.17], [-10.0, 7.85, 26.52], [-4.9, 5.44, 41.1], [-10.36, 0.81, 40.54], [-8.04, 8.12, 40.58], [-5.81, 0.82, 39.93], [-6.72, 6.27, 39.63], [-8.28, 1.86, 38.75], [-4.41, 7.18, 38.92], [-9.83, 8.13, 38.15], [-6.9, 8.14, 37.78], [-8.48, 6.26, 37.05], [-6.1, 5.42, 37.11], [-3.8, 6.27, 36.41], [-8.63, 0.77, 35.98], [-6.32, 7.3, 35.34], [-6.33, 1.65, 35.31], [-7.88, 5.41, 34.66], [-4.97, 5.42, 34.23], [-10.43, 0.79, 33.54], [-8.03, 8.13, 33.58], [-5.73, 0.77, 32.91], [-6.72, 6.21, 32.43], [-8.25, 1.82, 31.86], [-4.41, 7.08, 31.78], [-9.81, 8.13, 31.12], [-6.91, 8.11, 30.71], [-8.46, 6.19, 29.95], [-6.03, 5.33, 29.96], [-3.78, 6.1, 29.28], [-8.55, 0.74, 29.03], [-6.35, 7.36, 28.17], [-6.27, 1.7, 27.94], [-7.76, 5.17, 27.79], [-1.01, 8.18, 41.1], [-6.48, 3.54, 40.54], [-4.16, 2.65, 40.58], [-1.93, 3.55, 39.93], [-2.83, 0.8, 39.63], [-4.4, 4.6, 38.75], [-0.52, 1.71, 38.92], [-5.95, 2.66, 38.15], [-3.02, 2.67, 37.78], [-4.6, 0.79, 37.05], [-2.22, 8.15, 37.11], [-11.56, 0.8, 36.41], [-4.75, 3.51, 35.98], [-2.43, 1.83, 35.34], [-2.44, 4.38, 35.31], [-3.99, 8.14, 34.66], [-1.08, 8.15, 34.23], [-6.55, 3.52, 33.54], [-4.15, 2.66, 33.58], [-1.84, 3.51, 32.9], [-2.82, 0.76, 32.45], [-4.39, 4.56, 31.79], [-0.5, 1.63, 31.79], [-5.93, 2.66, 31.1], [-3.08, 2.71, 30.74], [-4.62, 0.74, 30.08], [-2.19, 7.99, 30.09], [-11.57, 0.67, 29.37], [-4.72, 3.44, 28.77], [-2.37, 1.76, 28.54], [-2.35, 4.33, 28.15], [-3.88, 8.07, 27.87], [-8.78, 2.71, 41.1], [-2.59, 6.28, 40.54], [-0.27, 5.39, 40.58], [-9.69, 6.29, 39.93], [-10.6, 3.54, 39.63], [-0.51, 7.33, 38.75], [-8.29, 4.45, 38.92], [-2.07, 5.4, 38.15], [-10.79, 5.4, 37.78], [-0.71, 3.52, 37.05], [-9.99, 2.68, 37.11], [-7.68, 3.53, 36.41], [-0.86, 6.24, 35.98], [-10.2, 4.56, 35.34], [-10.21, 7.12, 35.31], [-0.11, 2.67, 34.66], [-8.85, 2.69, 34.23], [-2.66, 6.26, 33.54], [-0.27, 5.4, 33.58], [-9.61, 6.25, 32.89], [-10.59, 3.5, 32.45], [-0.48, 7.29, 31.84], [-8.28, 4.36, 31.76], [-2.05, 5.39, 31.11], [-10.78, 5.42, 30.66], [-0.67, 3.52, 30.04], [-9.93, 2.62, 30.0], [-7.64, 3.36, 29.37], [-0.84, 6.22, 28.95], [-10.27, 4.54, 28.08], [-10.18, 7.13, 28.17], [-0.04, 2.47, 27.76]], "largest_force_eV_per_A": 0.013}, "notes_on_the_results": {"warnings": ["SrZrO₃'s bare levels, and so the dipole, are those of its partly filled plane, and may be far from a real surface's. So may the line-up, where the crystals hardly bond.", "The joined cell has rearranged, moving an atom of O in SrZrO₃ by 1.2 Å, and another search could end elsewhere."]}, "run_times": ["structure search with the learned potential PET-MAD and D3 (236 atoms): 1,119 s on 16 vCPUs (AMD EPYC).", "r²SCAN+rVV10 potentials and edges of a bulk crystal in our DFT code (20 atoms): 7 s on 16 vCPUs (AMD EPYC).", "HSE06 band edges of a bulk crystal in our DFT code (20 atoms): 8 s on 60 vCPUs (AMD EPYC).", "r²SCAN+rVV10 relaxation of a slab in our DFT code, 7 runs (96 to 236 atoms): 84 to 1,605 s each on 16 vCPUs (AMD EPYC).", "r²SCAN+rVV10 single point of a slab in our DFT code, 3 runs (236 atoms): 363 to 562 s each on 60 vCPUs (AMD EPYC, Intel Xeon).", "r²SCAN+rVV10 single point of a slab in our DFT code, 4 runs (96 to 140 atoms): 66 to 322 s each on 16 vCPUs (AMD EPYC, Intel Xeon)."]}